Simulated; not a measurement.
{"formula": "La2RhPd", "space_group": "C2/m", "property": "Bader charges", "method": {"name": "r²SCAN, with Bader's analysis of the density", "program": "our DFT code", "known_error": "In our tests on over 100 crystals, our DFT code's and VASP's mean charges of an element differed by 0.01 e in the median, and by about 0.3 e at most, in perchlorates, where our DFT code's match a calculation with all the electrons."}, "notes": ["A Bader charge is not an oxidation state: in a salt it's usually smaller, and in an alloy it also counts how the atoms share the space.", "Our own script averages the atoms' charges, and gives any maximum of the density on a bond between two like atoms of a non-metal or metalloid to those atoms.", "Electrons between the atoms, as in an electride, count as an atom's unless the density has a maximum there."], "structure": {"cell": {"a": 14.326, "b": 3.984, "c": 8.695, "beta": 127.18}, "sites": [["La", "4i", 0.1361, 0, 0.2484], ["La", "4i", 0.1349, 0, 0.7727], ["Rh", "4i", 0.4063, 0, 0.0282], ["Pd", "4i", 0.4135, 0, 0.5401]], "relaxed_in": "r²SCAN", "starting_structure": "a guess, made by putting other elements into another crystal's structure, and relaxing or resizing it with learned potentials"}, "values": {"mean_charges_e": {"La": 1.34, "Rh": -1.43, "Pd": -1.24}, "mean_basin_volumes_Å3": {"La": 22.8, "Rh": 26.0, "Pd": 27.1}}, "ground_state": {"method": "r²SCAN", "program": "our DFT code", "energy_above_hull_meV_per_atom": 0, "magnetic_order": "none"}, "run_times": {"this_property": ["Our DFT code, r²SCAN single point with Bader charges (8 atoms, 432 k-points): 9 s on 16 vCPUs (AMD EPYC)."]}}